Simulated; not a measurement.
{"series": "Pairs of Ca on a site of La with a defect on a site of O in rhombohedral LaAlO3, at the charge 0", "what_changes": "the partner", "about": "These values are gathered from the members' own records, and the series may have further members that aren't given here. A pair of members is compared in the methods that have both. The methods disagree on it if two put it in opposite orders, each by more than any stated margin, and it's otherwise too close to tell if one is within that margin. Signs are counted likewise. A percentage is null where the mean size is within the margin. Agreement between methods doesn't show that they're right.", "quantities": [{"quantity": "the relaxation volume, in Å³", "methods_and_checks": ["Plane-wave PAW DFT, from supercells' stresses, with each method on its own lattice. Against measurements, and as a share of their mean size, HSE06 missed the volumes of 12 dopants in Si, Ge, GaAs and diamond by 20% on average, the pressure shifts of 16 levels in Si, Ge, GaAs and InP by 19%, and the traceless dipoles of 6 defects in Si and diamond by 26%, with every clear sign right. Most of those levels' shifts are largely the band's own. No other host was checked, and so no oxide or nitride."], "members": [{"member": "F on a site of O", "note": "This volume probably depends on the supercell.", "HSE06": -1.5, "DD-r²SCAN": -1.9, "r²SCAN": -1.9, "HSEsol": -1.6}, {"member": "a vacancy of O", "HSE06": -2.9, "DD-r²SCAN": -3.2, "r²SCAN": -3.3}], "agreement": {"margin": 0.7, "all methods": {"on_each_member's_sign": {"agree": 2, "disagree": 0}, "on_each_pair's_order": {"agree": 1, "disagree": 0}}, "DD-r²SCAN against HSE06": {"on_each_member's_sign": {"agree": 2, "disagree": 0}, "on_each_pair's_order": {"agree": 1, "disagree": 0}, "mean_difference": -0.35, "mean_absolute_difference_as_percent_of_the_mean_size": 15.9, "mean_absolute_difference_in_changes_between_members_as_percent_of_their_mean_size": 7.1}, "r²SCAN against HSE06": {"on_each_member's_sign": {"agree": 2, "disagree": 0}, "on_each_pair's_order": {"agree": 1, "disagree": 0}, "mean_difference": -0.4, "mean_absolute_difference_as_percent_of_the_mean_size": 18.2, "mean_absolute_difference_in_changes_between_members_as_percent_of_their_mean_size": 0.0}}}]}